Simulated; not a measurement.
{"formula": "CsBa2Cr2H11", "space_group": "I4/mmm", "property": "effective masses", "method": {"name": "r²SCAN without spin–orbit coupling or phonons, as the bare bands' conductivity masses, averaged over each edge's carriers at 300 K", "program": "The DFT code and BoltzTraP2 26.3.1", "known_error": "We have no test on magnets or on bands as narrow as its holes', whose masses depend strongly on the functional, and whose real carriers often hop as small polarons."}, "notes": ["A carrier's mass is the harmonic mean over directions.", "The distance to the next band is the least at one k-point, among the states within 0.1 eV of the edge.", "The moments are held in their order, which a real crystal may have lost at 300 K. Another order, even of nearly the same energy, can halve or double a heavy mass.", "Values are capped at 50 mₑ. A heavier mass is only rough, and the interpolation's noise can make it far too light.", "Coordinates of k are in the reciprocal axes of the conventional cell.", "The remaining notes are on the crystal's structure and ground state.", "r²SCAN can choose the wrong magnetic order, or give one to a crystal that really has none."], "caution": "Some of these results are doubtful; see the notes after them.", "values": {"electron_mass_mₑ": 2.2, "electron_masses_by_direction_mₑ": {"in the ab plane": 2.8, "along c": 1.5}, "electron_density_of_states_mass_mₑ": 3.7, "effective_density_of_conduction_states_at_300_K_per_cm3": 1.8e+20, "conduction_bottom_at": "zone-boundary point k = (0.5, 0.5, 0.5)", "distance_to_the_next_conduction_band_of_its_spin_eV": 0.03, "hole_mass_mₑ": 29, "hole_masses_by_direction_mₑ": {"in the ab plane": 22, "along c": "over 50"}, "hole_density_of_states_mass_mₑ": 29, "effective_density_of_valence_states_at_300_K_per_cm3": 3.9e+21, "valence_top_at": "near k = (0.29, 0, 0)", "distance_to_the_next_valence_band_of_its_spin_eV": 0.0}, "structure": {"cell": {"a": 5.934, "c": 14.252}, "sites": [["Cs", "2a", 0, 0, 0], ["Ba", "4d", 0, 0.5, 0.25], ["Cr", "4e", 0, 0, 0.3784], ["H", "2b", 0, 0, 0.5], ["H", "4e", 0, 0, 0.2565], ["H", "16m", 0.2058, 0.2058, 0.3689]], "relaxed_in": "r²SCAN", "starting_structure": "a guess, made by putting other elements into another crystal's structure, and relaxing or resizing it with learned potentials"}, "ground_state": {"method": "r²SCAN", "program": "dft", "energy_above_hull_meV_per_atom": 0, "magnetic_order": "antiferromagnetic"}, "notes_on_the_results": {"notes": ["Holes, whose edge lies at a point near k = (0.29, 0, 0): 22.4 mₑ in the ab plane and 68 along c, with a harmonic mean of 28.8. Their density-of-states mass, with all bands and valleys, is 28.9 mₑ. At the edge's own wavevector, the next band of its spin lies 0.05 eV lower. Among the states within 0.1 eV of the edge, that vertical distance falls to zero.", "HSE06 puts the valence top near k = (0.25, 0.25, 0), so the holes' masses may differ from these.", "The remaining notes are on the crystal's structure and ground state.", "Without a U, the gap in r²SCAN of a compound with moments on an open d shell can be several times too narrow."]}, "run_times": {"this_property": ["r²SCAN single point with band energies, 5 runs (16 atoms, 147 k-points, spin-polarised): from 9 s (bands at 27 k-points) to 1.7 min (bands at 320 k-points) on 16 vCPUs, summing to 2.9 min.", "r²SCAN single point with band energies (16 atoms, 147 k-points, bands at 1 k-point, spin-polarised): 39 s on 4 vCPUs (Intel Xeon).", "BoltzTraP2, band interpolation and Boltzmann transport (16 atoms, 14 bands, 374 irreducible k-points): 6 s on 4 vCPUs (AMD EPYC).", "Together these used 50 vCPU-minutes."]}}